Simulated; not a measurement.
{"material": "P6₃/mmc TaS₂(0001) on R-3m LaCuO₂(01-12)", "family": "metals on semiconductors and insulators", "design": {"substrate": "LaCuO2", "film": "TaS2", "fit": 1}, "method": "One abrupt interface between two stoichiometric slabs in vacuum, at 0 K, with the film strained to the substrate. Indices are on the axes of each space group's standard setting. Each crystal was relaxed beforehand in r²SCAN+rVV10 in VASP. The learned potential PET-MAD ranked its faces and endings, and with D3 chose the arrangement, and but for magnetic metals and some other magnets set the film's thinning and inner displacements and each slab's far face, which DFT holds as they are. r²SCAN+rVV10 in our DFT code (PAW, 480 eV, dipole correction) relaxed up to 6 Å on each side of the interface, and the same atoms of each slab alone, for up to three pairs of endings. The values are those of the pair with the highest work of separation less the cost of its two cuts, which is the potential's less what the bare slabs gain in DFT. Band edges are those of the unstrained bulk crystals in HSE06, plus any spin–orbit shift from r²SCAN in VASP, lined up by the atoms' potentials in each slab's middle, and followed to the interface along any field there.", "check_against_measurements": {"summary": "The barriers were compared with published measurements on 249 pairs, whatever face was measured and with a pair's two barriers related by its measured gap, and were 0.45 eV off for electrons and 0.53 for holes (root mean square), with the largest misses on wide gaps. Their differences between two substrates under one metal beat predicting none, though for electrons only narrowly without the gaps of over 5 eV, but those between two metals on one substrate didn't: they were 0.44 eV off against 0.38, though 70% of those measured at 0.2 eV or more had the right sign. The works were compared with those of 62 pairs, mostly from liquid drops on ceramics or glass and then raised by 28% (the median by which the solid metals' calculated surface energies exceed their liquids' measured surface tensions), and were 0.76 J/m² too high on average, most of all on nitrides, SiC and diamond, and their differences were worse than predicting none (1.04 against 0.54 J/m²). The dipole is unchecked. Where two metals' barriers were calculated to differ by 0.65 eV or more, the measured difference was typically a third of that, so a ranking of metals is the calculation's, and may not hold in real contacts. The 25 electron barriers that were calculated at 0.6 eV or less, with 1.5 eV or more for holes, were 0.5 eV too low on average. About a fifth of the library was added after this comparison: most of its magnets, ordered alloys and semimetals, every crystal of over 24 atoms, and those with Pr, Nd or a noble gas. Eleven electron barriers with those metals, seven of them Cr's, were then 0.77 eV off, or 0.43 without Cr on BN, which was 2.2 eV too low. Three more were stopped unfinished.", "properties": {"electron barrier": {"bar": "missed, with an error in a change of substrate of 0.63 eV, against a bar of 0.40 and 1.31 for predicting no change", "least_change_taken_as_resolved": "0.65 eV"}, "hole barrier": {"bar": "missed, with an error in a change of substrate of 0.80 eV, against a bar of 0.40 and 1.71 for predicting no change", "least_change_taken_as_resolved": "0.8 eV"}}, "failed": {"a barrier's change between two metals on one substrate": "an error of 0.44 eV, against a bar of 0.40 and 0.38 for predicting no change", "work of separation": "an error in a change of 1.04 J/m², against a bar of 0.45 and 0.54 for predicting no change"}}, "known_limit": "Against measurements of liquid metals on crystals with a gap, this method's works of separation did worse than predicting no change. They are those of ideal, clean faces, and can be many times the measured ones, above all on diamond, SiC and nitrides. Our DFT code often warns that a k-mesh, which is shifted off Γ, lacks the crystal's symmetry. For 107 bulk crystals with that warning, the HSE06 gaps were within 0.1 eV of VASP's. Its effect on the slabs is untested.", "warnings": ["Nothing tests how far the two crystals would react in time, or whether this interface could be grown. Other faces, endings or oxygen contents can give very different values."], "substrate": {"formula": "LaCuO2", "space_group": "R-3m", "lattice_lengths_A": [3.832, 3.832, 16.906], "face": "(01-12)", "cells_in_the_ending": 1, "outer_planes_before_relaxing": "O, LaCu at 0.7 Å, O at 1.3 Å", "on_the_relaxed_bare_face": "each element's outermost atom lies at a depth of 0.0 Å for O, 0.5 Å for La and 0.6 Å for Cu", "hse06_gap_eV": 3.82, "r2scan_rvv10_gap_without_spin_orbit_coupling_eV": 2.72, "spin_orbit_coupling_included": true, "bare_ionisation_energy_eV": 5.32, "bare_electron_affinity_eV": 1.51}, "film": {"formula": "TaS2", "space_group": "P6_3/mmc", "lattice_lengths_A": [3.322, 3.322, 12.152], "face": "(0001)", "cells_in_the_ending": 1, "outer_planes_before_relaxing": "S, Ta at 1.6 Å", "on_the_relaxed_bare_face": "each element's outermost atom lies at a depth of 0.0 Å for S and 1.6 Å for Ta", "note": "The lattice lengths are the unstrained crystal's, and the bare levels the strained film's.", "bare_work_function_eV": 6.1}, "fit": "15 cells of TaS₂(0001) on 6 of LaCuO₂(01-12), with [11-20] along [4-1-3-1], in 139.2 Å² and 234 atoms; the film is strained by −0.7% and −2.2% in the plane and +1.4% along its normal", "values": {"electron_barrier_eV": 2.93, "hole_barrier_eV": 0.88, "work_of_separation_J_per_m2": 0.61, "shortest_distance_across_A": 3.0, "interface_dipole_eV": 1.66}, "standard_errors": {}, "definitions": {"electron_barrier_eV": "The substrate's conduction edge less the Fermi level.", "hole_barrier_eV": "The Fermi level less the substrate's valence edge.", "work_of_separation_J_per_m2": "The energy to part the interface into two relaxed slabs, with the film still strained.", "shortest_distance_across_A": "The shortest distance between an atom of the substrate and one of the film.", "interface_dipole_eV": "How far joining raises the film's levels against the substrate's, from where a common vacuum level puts them."}, "search": ["the learned potential PET-MAD, with D3's dispersion, relaxed 32 placings, and has a work of separation of 0.93 J/m² for this one", "LaCuO₂ ends, before relaxing and in one cell of its face, in O, LaCu at 0.7 Å, O at 1.3 Å", "TaS₂ ends, before relaxing and in one cell of its face, in S, Ta at 1.6 Å"], "other_endings": [], "bonding": "shortest distance across 3.00 Å (S–O, the film's atom first); contacts within 1.17 times their covalent radii and 0.7 Å of both atoms' shortest: S–La 7.9 per nm² at 3.08–3.63 Å", "structure": {"cell_A": [[7.664, 6.054, 0.0], [-7.664, 12.108, 0.0], [0.0, 0.0, 40.96]], "symbols": "O La Cu O O La Cu O O La Cu O O La Cu O O La Cu O O La Cu O O La Cu O O La Cu O O La Cu O O La Cu O O La Cu O O La Cu O O La Cu O O La Cu O O La Cu O O La Cu O O La Cu O O La Cu O O La Cu O O La Cu O O La Cu O O La Cu O O La Cu O O La Cu O O La Cu O O La Cu O O La Cu O O La Cu O O La Cu O O La Cu O O La Cu O O La Cu O O La Cu O O La Cu O O La Cu O O La Cu O S Ta S S Ta S S Ta S S Ta S S Ta S S Ta S S Ta S S Ta S S Ta S S Ta S S Ta S S Ta S S Ta S S Ta S S Ta S S Ta S S Ta S S Ta S S Ta S S Ta S S Ta S S Ta S S Ta S S Ta S S Ta S S Ta S S Ta S S Ta S S Ta S S Ta S", "substrate_atoms": 144, "positions_from_the_learned_potential_A": [[-3.83, 10.7, 6.54], [-1.91, 11.9, 7.03], [-3.83, 9.02, 7.12], [0.01, 7.3, 7.62], [-1.91, 11.91, 9.38], [-3.83, 7.24, 10.02], [-1.91, 10.24, 10.05], [-1.92, 8.56, 10.69], [-3.83, 7.12, 12.46], [-1.92, 8.47, 13.11], [-3.83, 11.5, 13.11], [-0.0, 9.82, 13.77], [-1.92, 8.33, 15.54], [-3.83, 9.68, 16.2], [-1.92, 6.66, 16.2], [-1.92, 11.03, 16.86], [-3.83, 9.54, 18.58], [-1.93, 10.93, 19.29], [-3.83, 7.85, 19.2], [0.01, 6.14, 19.91], [-1.96, 10.81, 21.63], [-3.84, 6.23, 22.27], [-1.9, 9.08, 21.93], [-1.87, 7.35, 22.11], [3.84, 4.65, 6.54], [5.75, 5.85, 7.03], [-3.83, 15.07, 7.12], [0.01, 13.35, 7.62], [5.75, 5.86, 9.38], [-3.83, 13.29, 10.02], [-1.91, 16.29, 10.05], [-1.92, 14.62, 10.69], [-3.83, 13.17, 12.46], [-1.92, 14.52, 13.11], [3.83, 5.44, 13.11], [-0.0, 15.88, 13.77], [-1.92, 14.38, 15.54], [3.83, 3.63, 16.2], [-1.92, 12.71, 16.2], [5.75, 4.98, 16.86], [3.84, 3.47, 18.58], [5.74, 4.85, 19.33], [-3.84, 13.91, 19.26], [0.02, 12.2, 19.86], [5.72, 4.74, 21.69], [-3.82, 12.21, 22.39], [-1.89, 15.11, 22.04], [-1.85, 13.38, 22.3], [0.0, 4.65, 6.54], [1.92, 5.85, 7.03], [0.01, 2.96, 7.12], [-3.83, 13.35, 7.62], [1.92, 5.86, 9.38], [0.0, 1.18, 10.02], [1.92, 4.19, 10.05], [1.92, 2.51, 10.69], [0.0, 1.06, 12.46], [1.92, 2.42, 13.11], [-0.0, 5.44, 13.11], [3.83, 3.77, 13.77], [1.92, 2.28, 15.54], [-0.0, 3.63, 16.2], [-5.75, 12.71, 16.2], [1.92, 4.98, 16.86], [0.0, 3.44, 18.59], [1.91, 4.81, 19.35], [0.0, 1.78, 19.27], [-3.85, 12.24, 19.9], [1.92, 4.75, 21.72], [-7.65, 12.11, 22.41], [1.92, 3.03, 22.15], [-5.77, 13.4, 22.41], [0.0, 10.7, 6.54], [1.92, 11.9, 7.03], [0.01, 9.02, 7.12], [3.84, 7.3, 7.62], [1.92, 11.91, 9.38], [0.0, 7.24, 10.02], [1.92, 10.24, 10.05], [1.92, 8.56, 10.69], [0.0, 7.12, 12.46], [1.92, 8.47, 13.11], [-0.0, 11.5, 13.11], [3.83, 9.82, 13.77], [1.92, 8.33, 15.54], [0.0, 9.68, 16.2], [1.92, 6.66, 16.2], [1.92, 11.03, 16.86], [-0.02, 9.49, 18.58], [1.91, 10.85, 19.29], [-0.01, 7.83, 19.27], [3.82, 6.16, 19.91], [1.97, 10.81, 21.64], [-0.02, 6.07, 22.42], [1.91, 9.09, 22.06], [1.86, 7.36, 22.36], [0.0, 16.76, 6.54], [-5.74, 11.9, 7.03], [0.01, 15.07, 7.12], [-3.83, 7.3, 7.62], [-5.74, 11.91, 9.38], [0.0, 13.29, 10.02], [-5.74, 10.24, 10.05], [1.92, 14.62, 10.69], [0.0, 13.17, 12.46], [1.92, 14.52, 13.11], [0.0, 17.55, 13.11], [-3.83, 9.82, 13.77], [1.92, 14.38, 15.54], [0.0, 15.74, 16.2], [1.92, 12.71, 16.2], [-5.75, 11.03, 16.86], [-0.0, 15.57, 18.59], [-5.75, 10.88, 19.33], [0.01, 13.9, 19.25], [-3.85, 6.16, 19.81], [-5.71, 10.8, 21.69], [-0.0, 12.07, 22.35], [1.9, 15.13, 22.08], [1.85, 13.4, 22.37], [3.84, 10.7, 6.54], [-1.91, 5.85, 7.03], [3.84, 9.02, 7.12], [0.01, 1.24, 7.62], [-1.91, 5.86, 9.38], [3.83, 7.24, 10.02], [-1.91, 4.19, 10.05], [5.75, 8.56, 10.69], [3.83, 7.12, 12.46], [5.75, 8.47, 13.11], [3.83, 11.5, 13.11], [-0.0, 3.77, 13.77], [5.75, 8.33, 15.54], [3.83, 9.68, 16.2], [5.75, 6.66, 16.2], [-1.92, 4.98, 16.86], [3.85, 9.5, 18.57], [-1.91, 4.82, 19.33], [3.83, 7.84, 19.26], [0.01, 0.1, 19.92], [-1.96, 4.74, 21.68], [3.81, 6.18, 22.39], [5.74, 9.07, 22.07], [5.78, 7.34, 22.36], [-2.25, 5.7, 34.42], [-3.44, 7.18, 32.84], [-2.25, 5.7, 31.28], [-1.56, 7.46, 28.31], [-3.43, 7.2, 26.76], [-1.55, 7.43, 25.18], [5.92, 8.53, 34.42], [4.73, 10.0, 32.84], [5.92, 8.53, 31.28], [-1.06, 4.22, 28.32], [4.75, 9.99, 26.74], [-1.03, 4.22, 25.16], [6.43, 5.3, 34.42], [5.24, 6.77, 32.84], [6.43, 5.3, 31.28], [-0.54, 1.0, 28.34], [5.24, 6.79, 26.79], [-0.53, 1.0, 25.25], [0.3, 7.72, 34.42], [-0.89, 9.19, 32.84], [0.3, 7.72, 31.28], [0.98, 9.46, 28.31], [-0.89, 9.21, 26.73], [0.99, 9.48, 25.15], [0.81, 4.49, 34.42], [-0.38, 5.97, 32.84], [0.81, 4.49, 31.28], [1.5, 6.25, 28.32], [-0.37, 5.97, 26.77], [1.52, 6.21, 25.21], [1.32, 1.26, 34.42], [0.14, 2.74, 32.84], [1.32, 1.26, 31.28], [2.01, 3.01, 28.36], [0.15, 2.76, 26.78], [2.02, 3.02, 25.22], [-5.83, 10.14, 34.42], [-7.02, 11.62, 32.84], [-5.83, 10.14, 31.28], [-5.13, 11.87, 28.33], [-7.01, 11.61, 26.8], [-5.15, 11.89, 25.21], [2.35, 12.97, 34.42], [1.16, 14.44, 32.84], [2.35, 12.97, 31.28], [-4.62, 8.65, 28.32], [1.17, 14.47, 26.75], [-4.61, 8.66, 25.17], [2.86, 9.74, 34.42], [1.67, 11.21, 32.84], [2.86, 9.74, 31.28], [3.56, 11.48, 28.29], [1.66, 11.2, 26.77], [3.54, 11.47, 25.19], [3.37, 6.51, 34.42], [2.18, 7.98, 32.84], [3.37, 6.51, 31.28], [4.05, 8.26, 28.32], [2.18, 8.0, 26.75], [4.06, 8.23, 25.17], [3.88, 3.28, 34.42], [2.69, 4.75, 32.84], [3.88, 3.28, 31.28], [4.58, 5.02, 28.33], [2.69, 4.75, 26.8], [4.57, 5.02, 25.2], [-3.27, 12.16, 34.42], [-4.46, 13.63, 32.84], [-3.27, 12.16, 31.28], [-2.59, 13.91, 28.35], [-4.47, 13.65, 26.8], [-2.61, 13.9, 25.23], [-2.76, 8.93, 34.42], [-3.95, 10.4, 32.84], [-2.76, 8.93, 31.28], [-2.07, 10.66, 28.31], [-3.94, 10.4, 26.76], [-2.08, 10.71, 25.15], [-0.72, 14.18, 34.42], [-1.91, 15.65, 32.84], [-0.72, 14.18, 31.28], [-0.03, 15.91, 28.32], [-1.9, 15.65, 26.76], [-0.03, 15.94, 25.16], [-0.21, 10.95, 34.42], [-1.4, 12.42, 32.84], [-0.21, 10.95, 31.28], [0.49, 12.7, 28.32], [-1.42, 12.44, 26.79], [0.47, 12.71, 25.24]], "relaxed_positions_A": [[-3.83, 10.7, 6.54], [-1.91, 11.9, 7.03], [-3.83, 9.02, 7.12], [0.01, 7.3, 7.62], [-1.91, 11.91, 9.38], [-3.83, 7.24, 10.02], [-1.91, 10.24, 10.05], [-1.92, 8.56, 10.69], [-3.83, 7.12, 12.46], [-1.92, 8.47, 13.11], [-3.83, 11.5, 13.11], [0.0, 9.82, 13.77], [-1.92, 8.33, 15.54], [-3.83, 9.68, 16.2], [-1.92, 6.66, 16.2], [-1.92, 11.03, 16.86], [-3.83, 9.58, 18.63], [-1.92, 10.98, 19.27], [-3.83, 7.9, 19.27], [0.01, 6.19, 19.99], [-1.95, 10.74, 21.65], [-3.84, 6.14, 22.29], [-1.91, 9.02, 21.97], [-1.88, 7.32, 22.32], [3.84, 4.65, 6.54], [5.75, 5.85, 7.03], [-3.83, 15.07, 7.12], [0.01, 13.35, 7.62], [5.75, 5.86, 9.38], [-3.83, 13.29, 10.02], [-1.91, 16.29, 10.05], [-1.92, 14.62, 10.69], [-3.83, 13.17, 12.46], [-1.92, 14.52, 13.11], [3.83, 5.44, 13.11], [0.0, 15.88, 13.77], [-1.92, 14.38, 15.54], [3.83, 3.63, 16.2], [-1.92, 12.71, 16.2], [5.75, 4.98, 16.86], [3.84, 3.51, 18.64], [5.75, 4.89, 19.3], [-3.84, 13.96, 19.33], [0.02, 12.26, 19.95], [5.72, 4.67, 21.7], [-3.82, 12.14, 22.4], [-1.9, 15.05, 22.06], [-1.85, 13.35, 22.46], [0.0, 4.65, 6.54], [1.92, 5.85, 7.03], [0.01, 2.96, 7.12], [-3.83, 13.35, 7.62], [1.92, 5.86, 9.38], [0.0, 1.18, 10.02], [1.92, 4.19, 10.05], [1.92, 2.51, 10.69], [0.0, 1.06, 12.46], [1.92, 2.42, 13.11], [0.0, 5.44, 13.11], [3.83, 3.77, 13.77], [1.92, 2.28, 15.54], [0.0, 3.63, 16.2], [-5.75, 12.71, 16.2], [1.92, 4.98, 16.86], [0.01, 3.48, 18.64], [1.91, 4.88, 19.3], [0.01, 1.83, 19.35], [-3.85, 12.29, 19.98], [1.93, 4.67, 21.72], [-7.66, 12.04, 22.43], [1.91, 2.95, 22.14], [-5.78, 13.36, 22.54], [0.0, 10.7, 6.54], [1.92, 11.9, 7.03], [0.01, 9.02, 7.12], [3.84, 7.3, 7.62], [1.92, 11.91, 9.38], [0.0, 7.24, 10.02], [1.92, 10.24, 10.05], [1.92, 8.56, 10.69], [0.0, 7.12, 12.46], [1.92, 8.47, 13.11], [0.0, 11.5, 13.11], [3.83, 9.82, 13.77], [1.92, 8.33, 15.54], [0.0, 9.68, 16.2], [1.92, 6.66, 16.2], [1.92, 11.03, 16.86], [-0.02, 9.53, 18.64], [1.91, 10.91, 19.27], [-0.01, 7.88, 19.34], [3.83, 6.21, 19.98], [1.97, 10.74, 21.66], [-0.01, 6.0, 22.43], [1.92, 9.02, 22.06], [1.87, 7.33, 22.45], [0.0, 16.76, 6.54], [-5.74, 11.9, 7.03], [0.01, 15.07, 7.12], [-3.83, 7.3, 7.62], [-5.74, 11.91, 9.38], [0.0, 13.29, 10.02], [-5.74, 10.24, 10.05], [1.92, 14.62, 10.69], [0.0, 13.17, 12.46], [1.92, 14.52, 13.11], [0.0, 17.55, 13.11], [-3.83, 9.82, 13.77], [1.92, 14.38, 15.54], [0.0, 15.74, 16.2], [1.92, 12.71, 16.2], [-5.75, 11.03, 16.86], [-0.0, 15.61, 18.64], [-5.75, 10.94, 19.3], [0.01, 13.94, 19.32], [-3.84, 6.22, 19.88], [-5.71, 10.72, 21.7], [0.0, 12.02, 22.37], [1.9, 15.06, 22.12], [1.86, 13.36, 22.54], [3.84, 10.7, 6.54], [-1.91, 5.85, 7.03], [3.84, 9.02, 7.12], [0.01, 1.24, 7.62], [-1.91, 5.86, 9.38], [3.83, 7.24, 10.02], [-1.91, 4.19, 10.05], [5.75, 8.56, 10.69], [3.83, 7.12, 12.46], [5.75, 8.47, 13.11], [3.83, 11.5, 13.11], [0.0, 3.77, 13.77], [5.75, 8.33, 15.54], [3.83, 9.68, 16.2], [5.75, 6.66, 16.2], [-1.92, 4.98, 16.86], [3.84, 9.54, 18.62], [-1.91, 4.87, 19.29], [3.83, 7.89, 19.32], [0.0, 0.15, 20.01], [-1.96, 4.66, 21.69], [3.82, 6.11, 22.39], [5.75, 9.0, 22.1], [5.78, 7.3, 22.51], [-2.25, 5.66, 34.52], [-3.44, 7.14, 32.95], [-2.25, 5.66, 31.39], [-1.56, 7.45, 28.44], [-3.41, 7.22, 26.86], [-1.54, 7.44, 25.3], [5.93, 8.49, 34.52], [4.74, 9.96, 32.95], [5.93, 8.49, 31.39], [-1.06, 4.22, 28.42], [4.74, 9.97, 26.84], [-1.04, 4.22, 25.27], [6.44, 5.26, 34.52], [5.25, 6.73, 32.95], [6.44, 5.26, 31.39], [-0.54, 0.98, 28.43], [5.24, 6.8, 26.87], [-0.52, 0.99, 25.32], [0.31, 7.68, 34.52], [-0.88, 9.15, 32.95], [0.31, 7.68, 31.39], [0.98, 9.45, 28.42], [-0.9, 9.2, 26.85], [0.98, 9.47, 25.26], [0.82, 4.45, 34.52], [-0.37, 5.92, 32.95], [0.82, 4.45, 31.39], [1.51, 6.25, 28.44], [-0.36, 5.98, 26.89], [1.51, 6.21, 25.3], [1.33, 1.22, 34.52], [0.14, 2.7, 32.95], [1.33, 1.22, 31.39], [2.01, 3.01, 28.45], [0.12, 2.76, 26.87], [2.02, 3.01, 25.32], [-5.82, 10.1, 34.52], [-7.01, 11.58, 32.95], [-5.82, 10.1, 31.39], [-5.14, 11.87, 28.44], [-7.01, 11.6, 26.88], [-5.14, 11.88, 25.31], [2.35, 12.93, 34.52], [1.16, 14.4, 32.95], [2.35, 12.93, 31.39], [-4.63, 8.64, 28.43], [1.16, 14.5, 26.86], [-4.62, 8.66, 25.28], [2.86, 9.7, 34.52], [1.67, 11.17, 32.95], [2.86, 9.7, 31.39], [3.56, 11.48, 28.39], [1.66, 11.19, 26.87], [3.54, 11.48, 25.3], [3.37, 6.47, 34.52], [2.18, 7.94, 32.95], [3.37, 6.47, 31.39], [4.05, 8.26, 28.42], [2.18, 8.0, 26.85], [4.05, 8.24, 25.25], [3.88, 3.24, 34.52], [2.69, 4.71, 32.95], [3.88, 3.24, 31.39], [4.58, 5.03, 28.42], [2.69, 4.77, 26.9], [4.57, 5.02, 25.3], [-3.27, 12.12, 34.52], [-4.46, 13.59, 32.95], [-3.27, 12.12, 31.39], [-2.59, 13.92, 28.46], [-4.46, 13.64, 26.9], [-2.61, 13.91, 25.32], [-2.76, 8.89, 34.52], [-3.95, 10.36, 32.95], [-2.76, 8.89, 31.39], [-2.07, 10.67, 28.43], [-3.95, 10.4, 26.87], [-2.07, 10.7, 25.27], [-0.72, 14.14, 34.52], [-1.9, 15.61, 32.95], [-0.71, 14.14, 31.39], [-0.03, 15.92, 28.43], [-1.9, 15.65, 26.87], [-0.04, 15.93, 25.25], [-0.2, 10.91, 34.52], [-1.39, 12.38, 32.95], [-0.2, 10.91, 31.39], [0.49, 12.7, 28.41], [-1.42, 12.44, 26.9], [0.47, 12.71, 25.34]], "largest_force_eV_per_A": 0.078}, "run_times": ["structure search with the learned potential PET-MAD and D3 (234 atoms): 284 s on 16 vCPUs (AMD EPYC).", "r²SCAN+rVV10 potentials and edges of a bulk crystal in our DFT code (4 atoms): 9 s on 16 vCPUs (Intel Xeon).", "HSE06 band edges of a bulk crystal in our DFT code (4 atoms): 7 s on 16 vCPUs (AMD EPYC).", "r²SCAN+rVV10 relaxation of a slab in our DFT code, 3 runs (90 to 234 atoms): 49 to 1,156 s each on 16 vCPUs (AMD EPYC).", "r²SCAN+rVV10 single point of a slab in our DFT code (234 atoms): 356 s on 60 vCPUs (Intel Xeon).", "r²SCAN+rVV10 single point of a slab in our DFT code, 2 runs (90 to 144 atoms): 35 to 248 s each on 16 vCPUs (AMD EPYC, Intel Xeon)."]}